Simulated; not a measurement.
{"property": "ideal shear strength", "host": "Sn", "host_structure": "white-tin-type", "load": "shear on (0 1 0) along [1 0 0]", "series": ["Ideal strengths of white-tin-type Sn", "The ideal strength of white-tin-type crystals in shear on (0 1 0) along [1 0 0]"], "definition": "The crystal's (0 1 0) planes, whose normal is z, are sheared evenly towards [1 0 0], which is x, with its atoms and the other five stresses relaxed. The ideal strength is the first peak of the true stress against the engineering strain, along a path that keeps the cell's periodicity and the symmetry that the load leaves. It is an upper bound for a crystal with no defects, and real ones usually fail far below it.", "method": "r²SCAN, PBEsol and RPBE each relaxed the crystal and followed its own path, in VASP 6.6.1 (a patched build), in a cell of 2 atoms with 13,824 k-points and Methfessel–Paxton smearing of 0.4 eV. All values are from plane waves to 600 eV and the PAW dataset Sn_d_GW. Stresses were corrected for the basis's Pulay stress. An optimiser of ours relaxed whatever the load's symmetry leaves free, until what was left should change the stress by about 1% or 0.02 GPa, though a point, even the peak, can be some 6% high where the crystal is about to give way. The highest point was then nudged, within that symmetry, and relaxed again more tightly. A fall of under 2% or 0.12 GPa isn't counted as a peak. The peak is the highest calculated point, so its strain can be off by half a step, and its stress can be about 2% low. The runs had no spin. r²SCAN's path was tested near its highest stress, and further back if it was unstable there. The test took the phonons by finite displacements (Phonopy), at the 4 wavevectors of a supercell of 8 atoms with 750 k-points, and long waves in every direction from the elastic constants under that stress. It misses instabilities at other wavevectors, and any that has healed by that strain. Wavevectors are in the conventional cell's reciprocal vectors. There is no spin–orbit coupling, zero-point motion or temperature.", "known_errors": "On the cases calculated so far, the main method missed its check against published measurements, most of them taken from abstracts or at second hand: a crystal's lowest limit in shear differed from the stress at an indenter's first pop-in by 38% (1.9 GPa) at the median of 22 crystals, and was the higher in 12, and the order was right in 83% of the pairs whose measurements differ by over 30%. In a sample of cases, a finer k-mesh with less smearing moved most peaks by under 1%, but several metals' by up to 7%. Where a curve pauses, the mesh can also decide whether that pause counts as the first peak, and so change the value severalfold. Single points in a second code, our DFT code, on the same structures gave most peak stresses within 2%, and all over 1 GPa within 6%. A metal's first slope is less certain than its peak. ", "doubts": ["Some of these results are doubtful; see the notes after them."], "peak_stress_GPa": {"r2SCAN": 3.2, "PBEsol": 2.0, "RPBE": 1.57}, "agreement": "The methods span 1.63 GPa, or 72% of their mean size.", "strain_at_the_peak_percent": {"r2SCAN": 15.8, "PBEsol": 14.0, "RPBE": 13.1}, "how_the_path_ends": {"r2SCAN, PBEsol and RPBE": "The stress passes through a smooth peak."}, "earlier_instability": "In r²SCAN no tested phonon or long wave is clearly unstable at a strain of 14.0%, where the stress is 98% of its highest.", "peak_stress_over_modulus_under_this_load_r2SCAN": 0.105, "unstrained_crystal": {"space_group": "I4_1/amd (141)", "conventional_cell_to_which_the_indices_refer": {"r2SCAN": {"a_ang": 5.887, "c_ang": 3.192}, "PBEsol": {"a_ang": 5.835, "c_ang": 3.154}, "RPBE": {"a_ang": 6.002, "c_ang": 3.248}}, "modulus_under_this_load_from_the_elastic_constants_r2SCAN_GPa": 30, "the_same_from_a_parabola_through_the_path's_first_three_points_r2SCAN_GPa": 30, "structure_r2SCAN": {"cell_ang": [[-2.943, -1.596, 2.943], [2.943, -1.596, -2.943], [2.943, 1.596, 2.943]], "atoms_ang": ["Sn 0.000 0.000 0.000", "Sn 0.000 -0.798 2.943"]}}, "path_r2SCAN": {"columns": ["strain_percent", "stress_GPa", "energy_meV_per_atom", "volume_change_percent", "strain_along_z_percent", "the_Sn–Sn_bond_that_stretches_most_ang"], "rows": ["0.0 | 0.0 | 0.0 | 0.0 | 0.0 | 3.05", "1.4 | 0.42 | 0.5 | 0.0 | 0.0 | 3.05", "3.5 | 1.05 | 3.2 | 0.0 | 0.1 | 3.051", "7.0 | 1.99 | 12.5 | 0.1 | 0.5 | 3.058", "10.5 | 2.73 | 26.9 | 0.2 | 0.9 | 3.067", "12.2 | 2.97 | 35.5 | 0.3 | 1.2 | 3.074", "14.0 | 3.13 | 44.7 | 0.4 | 1.4 | 3.082", "15.8 | 3.2 | 54.5 | 0.4 | 1.9 | 3.096", "16.2 | 3.17 | 57.4 | 0.4 | 2.2 | 3.111", "16.6 | 2.95 | 59.6 | 0.3 | 3.4 | 3.257", "17.5 | 2.94 | 64.0 | 0.4 | 3.4 | 3.253"]}, "tests_of_stability_r2SCAN": {"columns": ["strain_percent", "lowest_phonon", "stiffness_of_the_softest_long_wave_GPa"], "rows": ["14.0 | 0.95 THz at q = (1, 0, 0) | 6.0"]}, "path_PBEsol_strain_percent_and_stress_GPa": "0.0 0.0; 1.4 0.35; 3.5 0.84; 5.2 1.22; 7.0 1.55; 7.4 1.61; 7.9 1.49; 8.3 1.55; 8.8 1.61; 10.5 1.81; 12.2 1.94; 14.0 2.0; 15.8 1.97; 17.5 1.86", "path_RPBE_strain_percent_and_stress_GPa": "0.0 0.0; 1.4 0.29; 3.5 0.7; 4.4 0.86; 4.8 0.93; 5.2 0.86; 5.7 0.92; 6.1 0.98; 7.0 1.1; 8.8 1.31; 10.5 1.46; 12.2 1.54; 13.1 1.57; 14.0 1.56; 15.8 1.54; 17.5 1.44", "at_the_highest_stress_r2SCAN": {"space_group": "C2/c (15)", "stresses_xx_yy_zz_yz_xz_xy_GPa_tension_positive": [0.0, 0.0, 0.0, 0.0, 3.2, 0.0], "bonds_in_the_cell_with_their_lengths_unstrained_and_here_ang": ["2 Sn–Sn: 3.05 to 3.10", "2 Sn–Sn: 3.05 to 3.08", "2 Sn–Sn: 3.19 to 3.17"], "structure": {"cell_ang": [[-2.457, -1.586, 2.998], [2.457, -1.586, -2.998], [3.384, 1.586, 2.998]], "atoms_ang": ["Sn 0.000 -0.117 0.000", "Sn 0.464 -0.676 2.998"]}}, "notes_on_the_results": {"doubts": ["In PBEsol the structure changes abruptly, or the stress dips, just past 7.4% strain and 1.61 GPa, so its highest stress may be another form's.", "In RPBE the structure changes abruptly, or the stress dips, just past 4.8% strain and 0.93 GPa, so its highest stress may be another form's."]}, "run_times": ["r²SCAN relaxation of the crystal, in VASP (2 atoms): 1,141 s on 16 vCPUs (AMD EPYC).", "r²SCAN relaxations along the path, in VASP, 10 runs (2 atoms): 1,433 to 13,283 s each on 16 vCPUs (AMD EPYC, Intel Xeon).", "r²SCAN phonons and stiffness of the unstrained crystal, in VASP (32 atoms): 21,016 s on 32 vCPUs (AMD EPYC).", "r²SCAN phonons and stiffness of the strained crystal, in VASP (8 atoms): 8,059 s on 32 vCPUs (Intel Xeon).", "PBEsol relaxation of the crystal, in VASP (2 atoms): 293 s on 16 vCPUs (AMD EPYC).", "PBEsol relaxations along the path, in VASP, 9 runs (2 atoms): 1,386 to 3,364 s each on 16 vCPUs (AMD EPYC).", "RPBE relaxation of the crystal, in VASP (2 atoms): 143 s on 16 vCPUs (Intel Xeon).", "RPBE relaxations along the path, in VASP, 16 runs (2 atoms): 1,245 to 17,751 s each on 16 vCPUs (AMD EPYC, Intel Xeon)."]}